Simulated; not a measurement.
{"series": "Paramagnetic pairs with S on a site of C in diamond, at the charge 0", "what_changes": "its partner (a small v is a vacancy)", "about": "These values are gathered from the members' own records, and the series may have further members that aren't given here. A pair of members is compared in the methods that have both. The methods disagree on it if two put it in opposite orders, each by more than any stated margin, and it's otherwise too close to tell if one is within that margin. Signs are counted likewise. A percentage is null where the mean size is within the margin. Agreement between methods doesn't show that they're right.", "quantities": [{"quantity": "the principal hyperfine coupling of ¹³C, for the shell and along the axis where it's largest in HSE06, in MHz", "methods_and_checks": ["These are calculated by DFT in VASP, in HSE06, a dielectric-dependent PBE0, r²SCAN and PBEsol, all at HSE06's static structure, with no spin–orbit coupling. Even in the hybrids, a small isotropic part can be off by tens of per cent or more for that reason, as each record's tests on radicals show. Each cell has one k-point. For the same spin density a coupling goes as 1/S. Against measured couplings, HSE06's median error in size was 7% for nuclei other than transition-metal guests' own, which passed our check, and 39% for those, which missed it: d³ and d⁵ ions were too small, and the d⁷ and d⁸ ions of Co, Ni and Cu too large."], "members": [{"member": "Al_C, S = 1/2", "HSE06": 195.0, "DD-PBE0": 188.0, "r²SCAN": 200.0, "PBEsol": 164.0}, {"member": "B_C, S = 1/2", "HSE06": 131.0, "DD-PBE0": 126.0, "r²SCAN": 125.0, "PBEsol": 113.0}, {"member": "H_i, S = 1/2", "HSE06": 167.0, "DD-PBE0": 163.0, "r²SCAN": 167.0, "PBEsol": 150.0}, {"member": "N_C, S = 1/2", "note": "never the lowest charge", "HSE06": 197.0, "DD-PBE0": 188.0, "r²SCAN": 188.0, "PBEsol": 161.0}], "agreement": {"margin": 1.0, "all methods": {"on_each_member's_sign": {"agree": 4, "disagree": 0}, "on_each_pair's_order": {"agree": 5, "disagree": 1}}, "DD-PBE0 against HSE06": {"on_each_member's_sign": {"agree": 4, "disagree": 0}, "on_each_pair's_order": {"agree": 5, "disagree": 0, "too_close_to_tell": 1}, "mean_difference": -6.25, "mean_absolute_difference_as_percent_of_the_mean_size": 3.6, "mean_absolute_difference_in_changes_between_members_as_percent_of_their_mean_size": 7.5}, "r²SCAN against HSE06": {"on_each_member's_sign": {"agree": 4, "disagree": 0}, "on_each_pair's_order": {"agree": 5, "disagree": 1}, "mean_difference": -2.5, "mean_absolute_difference_as_percent_of_the_mean_size": 2.9, "mean_absolute_difference_in_changes_between_members_as_percent_of_their_mean_size": 21.2}, "PBEsol against HSE06": {"on_each_member's_sign": {"agree": 4, "disagree": 0}, "on_each_pair's_order": {"agree": 5, "disagree": 1}, "mean_difference": -25.5, "mean_absolute_difference_as_percent_of_the_mean_size": 14.8, "mean_absolute_difference_in_changes_between_members_as_percent_of_their_mean_size": 31.0}}}]}